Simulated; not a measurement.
{"property": "nucleation of a metal on a surface: a small cluster, flat against heaped", "metal": "Ru", "atoms": 6, "substrate": "bare monoclinic HfO₂(-111)", "series": ["Ru clusters on bare monoclinic HfO₂(-111), by the number of atoms", "Clusters of 6 atoms on bare monoclinic HfO₂(-111), by the metal", "Clusters of 6 Ru atoms, by the substrate"], "slab": "The slab was cut from the bulk crystal, with 3 trilayers, of which the lowest is held. Its back is bare and relaxed. Its cell has 108 atoms.", "method": "Plane-wave PAW DFT, with a dipole correction, a 2×2 k-mesh and 0.03 eV of Gaussian smearing, from which the energies are extrapolated to none. r²SCAN+rVV10 (cutoff 570 eV) chose the structures. PBEsol (510 eV) and rev-vdW-DF2 (510 eV) relaxed those again wherever they give a value, with no wider search. All are on r²SCAN+rVV10's lattice. HSE06+D3(BJ) (510 eV) gives single points on r²SCAN+rVV10's structures. In the DFT code each final energy had a search for lower electronic states with collinear spins, which doesn't try every magnetic order. There is no spin–orbit, zero-point or thermal term, and no vibrations were calculated. The free atom is in each method's lowest state, which needn't be the real atom's.", "search": "The learned potentials PET-MAD-S v1.6.0 and PET-OMat-S v1.0.0 (with D3) and a third one relaxed 490 random, grown and altered starts, and any that split or came within 4.3 Å of its periodic image was dropped. r²SCAN+rVV10 at 450 eV on a 1×1 k-mesh shifted off Γ began to relax 24 of their low structures, and went on with 8, of which 4 had the full settings. A potential also chose some of the relaxations' steps, but every structure here ends on DFT's own forces (at most 0.06 eV/Å, or 0.08 in the other relaxed methods).", "definitions": "A cluster is heaped if an atom sits on top of others, or stands over 1.2 Å above one and clearly further from the slab, so an upright one counts. Any other is called flat, and can be tilted, puckered or even three-dimensional. Either may be a saddle. One under which a bond of the slab has parted counts apart, as reacted. Reactions, alloying and defects weren't searched for. But for their difference, the energies are of the lower of flat and heaped, and a positive binding is a gain.", "known_errors": "This method missed our own marks against measurements. In r²SCAN+rVV10, dimers' binding on metals had a median error of 47% (0.09 eV; always guessing the measured median gives 34%), too strong in 6 of 14, with the right sign in 10 of 11 changes over 0.1 eV. Lone atoms' binding, nearly all on metals, had a median error of 26% (0.53 eV; always guessing the measured median gives 15%), too strong in 21 of 26, with the right sign in 48 of 62 changes over 0.1 eV. Whether the flat cluster of six is the lower gave the observed wetting in 50 of 59 pairs, and wrongly said 'wets' in 9 and 'does not wet' in 0, while guessing that metals alone are wetted gets 50. No nitride, silica or passivated face was among these. A search of twice the effort from another seed, on 25 random pairs of this sort, ended over 0.1 eV lower for 8 of 129 structures and as much higher for 1 (by at most 1.2 eV, or 11% of that one's binding against free atoms). It found 6 forms that the first hadn't, and missed 3. With a denser mesh (and a metal one layer thicker) or a wider sheet, the binding per atom of 12 clusters of four against free atoms moved by at most 0.09 eV (2%). Heaped less flat moved by at most 0.11 eV (10% of its mean size), but for one case whose new search missed the lowest heap, by 2.0 eV.", "doubts": ["Some of these results are doubtful; see the notes after them."], "energies_eV": {"heaped less flat, for the whole cluster (positive if flat is lower)": {"r²SCAN+rVV10": -1.67, "PBEsol": -1.76, "rev-vdW-DF2": -1.69, "HSE06+D3(BJ)": -0.94}, "binding per atom, against lone adatoms": {"r²SCAN+rVV10": 1.84, "PBEsol": 1.97, "rev-vdW-DF2": 1.93, "HSE06+D3(BJ)": 1.41}, "binding of the last atom, against a lone adatom": {"r²SCAN+rVV10": 2.34, "PBEsol": 2.85, "rev-vdW-DF2": 2.77}, "energy per atom over the bulk metal": {"r²SCAN+rVV10": 2.33, "PBEsol": 2.4, "rev-vdW-DF2": 2.28}, "binding per atom, against free atoms": {"r²SCAN+rVV10": 4.34, "PBEsol": 5.37, "rev-vdW-DF2": 4.88, "HSE06+D3(BJ)": 3.63}, "binding against two clusters, of 4 and 2 atoms": {"r²SCAN+rVV10": 3.19, "PBEsol": 4.3, "rev-vdW-DF2": 4.08, "HSE06+D3(BJ)": 1.85}, "binding against two clusters, of 3 and 3 atoms": {"r²SCAN+rVV10": 3.68, "PBEsol": 4.61, "rev-vdW-DF2": 4.47}}, "agreement_on_the_sign": {"heaped less flat, for the whole cluster (positive if flat is lower)": "all 4 methods agree", "binding per atom, against lone adatoms": "all 4 methods agree"}, "structures_in_r²SCAN+rVV10": {"surface_cell_ang": [[11.87, 0.0], [-4.94, 11.03]], "flat": {"shape": "planar", "raised_atoms": 0, "distances_between_neighbours_ang": [2.24, 2.25, 2.27, 2.33, 2.34, 2.36, 2.59, 2.59], "each_atom's_nearest_in_the_slab_ang": ["O 2.11", "O 2.00", "Hf 2.88, O 3.17, Hf 3.18, O 3.24", "O 2.04", "O 2.02", "O 2.01"], "heights_over_the_clean_slab's_highest_atom_but_H_ang": [1.42, 1.36, 1.29, 1.07, 1.08, 1.58], "largest_move_of_a_slab_atom_but_H_ang": 0.65, "bader_charge_e": 0.27, "atoms'_Hirshfeld_moments_muB": [0.8, -0.3, -0.4, -0.1, -0.1, 0.0], "moment_of_the_cell_muB": 0.0, "highest_filled_and_lowest_empty_level_on_the_mesh_from_the_vacuum_eV": [-4.73, -4.18], "binding_within_the_cluster_lifted_off_and_frozen_eV": 16.24, "binding_of_that_frozen_cluster_to_the_slab_eV": 8.11, "distance_to_its_periodic_image_ang": 7.3, "atoms_from_its_middle_ang": ["Ru 1.05 1.62 0.12", "Ru -1.18 1.89 0.06", "Ru -1.91 -0.22 -0.01", "Ru 0.58 -0.90 -0.23", "Ru -1.24 -2.38 -0.22", "Ru 2.70 -0.01 0.28"], "nearest_slab_atoms_ang": ["O -1.79 3.32 -1.20", "O 4.04 -0.26 -1.19", "O -2.25 -3.78 -1.27", "O 1.35 -1.37 -2.06", "O 1.28 2.69 -1.68", "Hf 2.37 0.67 -2.23", "Hf -0.83 -0.85 -2.60", "Hf -0.62 2.55 -2.80", "O -1.92 0.99 -2.94", "O -2.76 -1.50 -2.86", "Hf -3.83 0.34 -2.49", "O -0.28 -2.88 -3.26"]}, "heaped": {"shape": "three-dimensional", "raised_atoms": 2, "distances_between_neighbours_ang": [2.28, 2.28, 2.29, 2.31, 2.35, 2.4, 2.42, 2.42, 2.48, 3.25, 3.27, 3.29], "each_atom's_nearest_in_the_slab_ang": ["O 2.01", "O 4.22", "O 2.20, O 2.51", "O 2.19", "O 2.20", "O 4.08"], "heights_over_the_clean_slab's_highest_atom_but_H_ang": [1.15, 3.11, 0.92, 1.21, 1.09, 3.02], "largest_move_of_a_slab_atom_but_H_ang": 0.65, "bader_charge_e": 0.26, "atoms'_Hirshfeld_moments_muB": [-0.2, 1.0, 0.1, -0.2, 0.0, 1.3], "moment_of_the_cell_muB": 2.0, "highest_filled_and_lowest_empty_level_on_the_mesh_from_the_vacuum_eV": [-4.05, -3.55], "binding_within_the_cluster_lifted_off_and_frozen_eV": 18.84, "binding_of_that_frozen_cluster_to_the_slab_eV": 7.17, "distance_to_its_periodic_image_ang": 8.4, "atoms_from_its_middle_ang": ["Ru -0.04 -1.70 -0.60", "Ru 0.86 -0.65 1.36", "Ru -0.04 1.61 -0.83", "Ru -1.73 -0.18 -0.54", "Ru 1.72 -0.03 -0.66", "Ru -0.76 0.96 1.27"], "nearest_slab_atoms_ang": ["O -0.47 -3.32 -1.70", "O -3.24 -0.68 -2.05", "O 3.07 -0.76 -2.23", "O 0.02 3.63 -1.71", "O -0.12 1.51 -3.34", "Hf 0.94 -0.36 -3.14", "Hf -2.07 0.96 -2.96", "O -1.00 -0.96 -3.31", "Hf -2.14 -2.53 -2.69", "Hf 1.25 3.06 -3.28", "O -2.66 3.00 -2.34", "Hf 4.15 1.14 -2.62"]}}, "states_in_HSE06+D3(BJ)": {"flat": {"moment_of_the_cell_muB": 0.0, "highest_filled_and_lowest_empty_level_on_the_mesh_from_the_vacuum_eV": [-5.01, -3.67]}, "heaped": {"moment_of_the_cell_muB": 2.0, "highest_filled_and_lowest_empty_level_on_the_mesh_from_the_vacuum_eV": [-4.2, -3.07]}, "clean slab": {"band_edges_from_the_vacuum_on_a_2x2_mesh_through_Gamma_eV": [-7.52, -1.91]}, "D3's_part_of_heaped_less_flat_which_can_jump_with_coordination_eV": 0.8}, "lone_adatom": {"binding_against_the_free_atom_eV": {"r²SCAN+rVV10": 2.49, "PBEsol": 3.39, "rev-vdW-DF2": 2.95, "HSE06+D3(BJ)": 2.22}, "in_r²SCAN+rVV10": {"each_atom's_nearest_in_the_slab_ang": ["O 2.03, O 2.08"], "heights_over_the_clean_slab's_highest_atom_but_H_ang": [0.27], "largest_move_of_a_slab_atom_but_H_ang": 0.63, "bader_charge_e": 0.13, "atoms'_Hirshfeld_moments_muB": [0.0], "moment_of_the_cell_muB": 0.0, "highest_filled_and_lowest_empty_level_on_the_mesh_from_the_vacuum_eV": [-4.64, -2.87]}}, "free_atom's_unpaired_electrons": {"r²SCAN+rVV10": 4.0, "PBEsol": 4.0, "rev-vdW-DF2": 4.0, "HSE06+D3(BJ)": 4.0}, "bulk_metal_cohesive_energy_eV": {"r²SCAN+rVV10": 6.67, "PBEsol": 7.77, "rev-vdW-DF2": 7.16}, "clean_slab_in_r²SCAN+rVV10": {"band_edges_from_the_vacuum_on_a_2x2_mesh_through_Gamma_eV": [-6.84, -2.35]}, "other_runs": "Those of the lone adatom, the clean slab and the other references are in this pair's record of two atoms, and each smaller cluster's in its own.", "notes_on_the_results": {"doubts": ["With 1 Ru a reacted structure lies lower in r²SCAN+rVV10, so the intact ones that the energies use are only metastable.", "The program questioned the state or energy of the lone adatom in HSE06+D3(BJ) (dispersion_reference_change), the flat cluster in HSE06+D3(BJ) (dispersion_reference_change, unconfirmed_state) and the heaped cluster in r²SCAN+rVV10 (unconfirmed_state)."]}, "run_times": ["relaxations with a learned potential, and not DFT, 5 runs (114 atoms): 1 to 27 s each on one shared H100.", "search for a cluster's structures on the learned potential PET-MAD-S v1.6.0 (114 atoms): 850 s on 8 vCPUs (AMD EPYC).", "search for a cluster's structures on the learned potential PET-OMat-S v1.0.0 (114 atoms): 664 s on 8 vCPUs (AMD EPYC).", "r²SCAN+rVV10 points of a first look at a cluster, in the DFT code, 9 runs (114 atoms): 488 to 813 s each on 8 vCPUs (AMD EPYC).", "r²SCAN+rVV10 points of a first look at a cluster (first steps chosen on PET-MAD-S v1.6.0, corrected to them), in the DFT code, 10 runs (114 atoms): 507 to 806 s each on 8 vCPUs (AMD EPYC).", "r²SCAN+rVV10 points of a first look at a cluster (first steps chosen on PET-OMat-S v1.0.0, corrected to them), in the DFT code, 5 runs (114 atoms): 437 to 1,026 s each on 8 vCPUs (AMD EPYC).", "r²SCAN+rVV10 points that relax a cluster (first steps chosen on PET-MAD-S v1.6.0, corrected to them), in the DFT code, 4 runs (114 atoms): 325 to 557 s each on 8 vCPUs (AMD EPYC).", "r²SCAN+rVV10 points that relax a cluster, in the DFT code, 2 runs (114 atoms): 330 to 503 s each on 8 vCPUs (AMD EPYC).", "r²SCAN+rVV10 points that relax a cluster (first steps chosen on PET-OMat-S v1.0.0, corrected to them), in the DFT code, 2 runs (114 atoms): 521 to 591 s each on 8 vCPUs (AMD EPYC).", "r²SCAN+rVV10 points that relax a cluster, with the search for lower states (first steps chosen on PET-MAD-S v1.6.0, corrected to them), in the DFT code, 2 runs (114 atoms): 836 to 1,007 s each on 16 vCPUs (AMD EPYC).", "r²SCAN+rVV10 points that relax a cluster, with the search for lower states, in the DFT code (114 atoms): 1,210 s on 16 vCPUs (AMD EPYC).", "r²SCAN+rVV10 points that relax a cluster, with the search for lower states (first steps chosen on PET-OMat-S v1.0.0, corrected to them), in the DFT code (114 atoms): 2,690 s on 16 vCPUs (AMD EPYC).", "PBEsol points that relax a cluster, with the search for lower states (first steps chosen on PET-MAD-S v1.6.0, corrected to them), in the DFT code (114 atoms): 908 s on 16 vCPUs (AMD EPYC).", "rev-vdW-DF2 points that relax a cluster, with the search for lower states (first steps chosen on PET-MAD-S v1.6.0, corrected to them), in the DFT code (114 atoms): 635 s on 16 vCPUs (AMD EPYC).", "HSE06+D3(BJ) single point of a cluster on its slab, with the search for lower states, in the DFT code, 2 runs (114 atoms): 596 to 614 s each on one H200.", "r²SCAN+rVV10 single points of a cluster lifted off its slab, with the search for lower states, in the DFT code, 2 runs (6 atoms): 626 to 1,011 s each on 8 vCPUs (AMD EPYC).", "PBEsol points that relax a cluster, with the search for lower states (first steps chosen on PET-OMat-S v1.0.0, corrected to them), in the DFT code (114 atoms): 1,542 s on 16 vCPUs (AMD EPYC).", "rev-vdW-DF2 points that relax a cluster, with the search for lower states (first steps chosen on PET-OMat-S v1.0.0, corrected to them), in the DFT code (114 atoms): 576 s on 16 vCPUs (AMD EPYC)."]}